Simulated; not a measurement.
{"material": "Pnma SrSnO₃(010) on I4mm BaSrTi₂O₆(110) [perovskite (100)]", "family": "junctions of semiconductors and insulators", "design": {"substrate": "BaSrTi2O6", "film": "SrSnO3", "fit": 1}, "method": "One abrupt interface between two stoichiometric slabs in vacuum, at 0 K, with the film strained to the substrate. Indices are on the axes of each space group's standard setting. Each crystal was relaxed beforehand in r²SCAN+rVV10 in VASP. The learned potential PET-MAD ranked its faces and endings, and with D3 chose the arrangement, and but for magnetic metals and some other magnets set the film's thinning and inner displacements and each slab's far face, which DFT holds as they are. r²SCAN+rVV10 in our DFT code (PAW, 480 eV, dipole correction) relaxed up to 6 Å on each side of the interface, and the same atoms of each slab alone, for up to three pairs of endings. The values are those of the pair with the highest work of separation less the cost of its two cuts, which is the potential's less what the bare slabs gain in DFT. Band edges are those of the unstrained bulk crystals in HSE06, plus any spin–orbit shift from r²SCAN in VASP, lined up by the atoms' potentials in each slab's middle, and followed to the interface along any field there.", "check_against_measurements": {"summary": "The valence offsets were compared with published measurements on 103 pairs, whatever face was measured, and the conduction offsets on 40, many of them derived from measured gaps. They were 0.91 and 0.93 eV off (root mean square). Half of the valence offsets were within 0.38 eV, but 19 missed by over 1 eV, and the worst by 3.9 eV. Sorted afterwards, those with a face that is said to be made neutral by a partly filled plane, or with a warning of a field, did no better than predicting no change, and those with a gap of over 6 eV were about 1.2 eV off. The work and the dipole are unchecked. About a fifth of the library was added after this comparison: most of its magnets, ordered alloys and semimetals, every crystal of over 24 atoms, and those with Pr, Nd or a noble gas.", "properties": {"valence offset": {"bar": "missed, with a mean error in a change of 0.92 eV, against a bar of 0.35 and 1.76 for predicting no change", "least_change_taken_as_resolved": "0.95 eV"}, "conduction offset": {"bar": "missed, with a mean error in a change of 0.70 eV, against a bar of 0.35 and 1.42 for predicting no change", "least_change_taken_as_resolved": "0.95 eV"}}}, "known_limit": "Our DFT code often warns that a k-mesh, which is shifted off Γ, lacks the crystal's symmetry. For 107 bulk crystals with that warning, the HSE06 gaps were within 0.1 eV of VASP's. Its effect on the slabs is untested.", "warnings": ["BaSrTi₂O₆ is a small ordered cell, which stands for a crystal whose mixed atoms are usually disordered. Its gap and band edges may differ from a random one's by a few tenths of an eV.", "Nothing tests how far the two crystals would react in time, or whether this interface could be grown. Other faces, endings or oxygen contents can give very different values."], "substrate": {"formula": "BaSrTi2O6", "space_group": "I4mm", "lattice_lengths_A": [5.577, 5.577, 7.928], "face": "(110)", "cells_in_the_ending": 1, "outer_planes_before_relaxing": "Ti₂O₄, BaSrO₂ at 2.0 Å", "on_the_relaxed_bare_face": "each element's outermost atom lies at a depth of 0.0 Å for O, 0.1 Å for Ti, 1.8 Å for Sr and 1.9 Å for Ba", "hse06_gap_eV": 3.31, "r2scan_rvv10_gap_without_spin_orbit_coupling_eV": 2.23, "spin_orbit_coupling_included": true, "bare_ionisation_energy_eV": 7.32, "bare_electron_affinity_eV": 4.01}, "film": {"formula": "SrSnO3", "space_group": "Pnma", "lattice_lengths_A": [5.719, 8.081, 5.718], "face": "(010)", "cells_in_the_ending": 1, "outer_planes_before_relaxing": "Sr₂O₂, Sn₂O₂ at 1.9 Å, O₂ at 2.3 Å", "on_the_relaxed_bare_face": "each element's outermost atom lies at a depth of 0.0 Å for O, 0.1 Å for Sr and 2.0 Å for Sn", "note": "The lattice lengths are the unstrained crystal's, and the bare levels the strained film's.", "hse06_gap_eV": 3.57, "r2scan_rvv10_gap_without_spin_orbit_coupling_eV": 2.65, "spin_orbit_coupling_included": true, "bare_ionisation_energy_eV": 5.14, "bare_electron_affinity_eV": 1.57}, "fit": "1 cell of SrSnO₃(010) on 1 of BaSrTi₂O₆(110), with [001] along [1-11], in 31.3 Å² and 100 atoms; the film is strained by −2.0% and −2.5% in the plane and +1.9% along its normal", "values": {"valence_offset_eV": -0.47, "conduction_offset_eV": -0.2, "work_of_separation_J_per_m2": 2.99, "shortest_distance_across_A": 1.94, "interface_dipole_eV": -2.64, "alignment": "staggered (type II), with the lower conduction edge in SrSnO₃ and the higher valence edge in BaSrTi₂O₆"}, "standard_errors": {}, "definitions": {"valence_offset_eV": "The film's valence edge less the substrate's.", "conduction_offset_eV": "The film's conduction edge less the substrate's.", "work_of_separation_J_per_m2": "The energy to part the interface into two relaxed slabs, with the film still strained.", "shortest_distance_across_A": "The shortest distance between an atom of the substrate and one of the film.", "interface_dipole_eV": "How far joining raises the film's levels against the substrate's, from where a common vacuum level puts them."}, "search": ["the learned potential PET-MAD, with D3's dispersion, relaxed 64 placings of 4 pairs of endings, and has a work of separation of 3.06 J/m² for this one", "BaSrTi₂O₆ ends, before relaxing and in one cell of its face, in Ti₂O₄, BaSrO₂ at 2.0 Å", "SrSnO₃ ends, before relaxing and in one cell of its face, in Sr₂O₂, Sn₂O₂ at 1.9 Å, O₂ at 2.3 Å", "BaSrTi₂O₆'s indices are on its ordered cell's axes, and its (110) is the (100) face of its parent perovskite"], "other_endings": ["in the same DFT with BaSrTi₂O₆ ending in BaSrO₂, Ti₂O₄ at 2.0 Å and SrSnO₃ ending in Sn₂O₂, O₂ at 0.6 Å, Sr₂O₂ at 2.3 Å, which ranks 0.36 J/m² behind: valence offset −0.25 eV, conduction offset +0.02 eV, dipole +2.67 eV and work of separation 2.65 J/m², with a bare ionisation energy of 4.17 eV for BaSrTi₂O₆, a bare ionisation energy of 7.10 eV for SrSnO₃ and Sn–O nearest across (its joined cell's furthest atom, of O, moved 0.21 Å)", "in the same DFT with SrSnO₃ ending in Sn₂O₂, O₂ at 0.6 Å, Sr₂O₂ at 2.3 Å, which ranks 0.75 J/m² behind: valence offset +0.11 eV, conduction offset +0.37 eV, dipole −0.11 eV and work of separation 2.24 J/m², with a bare ionisation energy of 7.10 eV for SrSnO₃ and O–Ti nearest across (its joined cell's furthest atom, of O, moved 0.73 Å)"], "bonding": "shortest distance across 1.94 Å (O–Ti, the film's atom first); contacts within 1.17 times their covalent radii and 0.7 Å of both atoms' shortest: O–Ti 6.4 per nm² at 1.94 Å, Sr–O 25.6 per nm² at 2.62–2.85 Å", "structure": {"cell_A": [[5.592, 0.0, 0.0], [-0.029, 5.591, 0.0], [0.0, 0.0, 51.84]], "symbols": "Ba Sr O O O Ti Ti O O O Ba Sr O O O Ti Ti O O O Ba Sr O O O Ti Ti O O O Ba Sr O O O Ti Ti O O O Ba Sr O O O Ti Ti O O O O O Sn Sn O O Sr Sr O O O O Sn Sn O O Sr Sr O O O O Sn Sn O O Sr Sr O O O O Sn Sn O O Sr Sr O O O O Sn Sn O O Sr Sr O O", "substrate_atoms": 50, "positions_from_the_learned_potential_A": [[2.77, 2.82, 6.71], [0.0, 0.01, 6.99], [2.72, 0.03, 6.72], [5.54, 2.87, 6.72], [1.34, 4.23, 8.66], [2.79, 0.01, 8.62], [-0.01, 2.8, 8.62], [4.12, 4.24, 8.64], [1.35, 1.45, 8.64], [4.15, 1.43, 8.63], [5.57, 0.02, 10.67], [2.78, 2.81, 10.67], [5.51, 2.84, 10.65], [2.75, 0.06, 10.65], [4.13, 1.45, 12.6], [-0.01, 2.79, 12.6], [2.77, 5.59, 12.6], [1.33, 1.46, 12.6], [4.11, 4.25, 12.6], [1.32, 4.25, 12.61], [2.76, 2.82, 14.57], [5.58, 0.01, 14.57], [2.74, 0.05, 14.57], [5.53, 2.85, 14.57], [1.32, 4.25, 16.54], [2.77, 5.59, 16.55], [-0.01, 2.79, 16.55], [4.11, 4.25, 16.55], [1.33, 1.46, 16.55], [4.13, 1.45, 16.55], [5.57, 0.02, 18.52], [2.77, 2.8, 18.52], [5.52, 2.84, 18.52], [2.75, 0.06, 18.52], [4.12, 1.45, 20.46], [-0.0, 2.79, 20.5], [2.79, 5.59, 20.49], [1.31, 1.46, 20.51], [4.09, 4.25, 20.46], [1.31, 4.25, 20.51], [2.75, 2.81, 22.45], [5.54, 5.59, 22.46], [2.8, 0.05, 22.45], [5.47, 2.86, 22.45], [1.31, 4.27, 24.33], [2.72, 5.54, 24.44], [5.56, 2.75, 24.44], [4.11, 4.28, 24.5], [1.28, 1.43, 24.34], [4.14, 1.46, 24.51], [1.62, 1.74, 45.07], [1.02, 4.54, 45.13], [2.69, 0.05, 44.82], [5.57, 2.85, 44.82], [3.94, 4.08, 44.62], [4.31, 1.29, 44.62], [5.46, 5.52, 42.85], [2.78, 2.72, 42.85], [0.26, 2.93, 42.79], [2.41, 0.09, 42.79], [4.38, 1.22, 41.03], [3.88, 4.02, 41.0], [5.52, 2.87, 40.74], [2.74, 0.07, 40.74], [1.09, 4.49, 40.47], [1.57, 1.7, 40.49], [5.57, 0.23, 38.69], [2.69, 3.02, 38.69], [5.18, 2.79, 38.69], [3.09, 0.03, 38.69], [1.56, 1.7, 36.9], [1.09, 4.49, 36.92], [2.74, 0.07, 36.63], [5.52, 2.87, 36.63], [3.89, 4.03, 36.37], [4.36, 1.24, 36.35], [5.48, 5.51, 34.58], [2.76, 2.71, 34.58], [0.27, 2.94, 34.58], [2.4, 0.11, 34.58], [4.36, 1.24, 32.8], [3.89, 4.03, 32.78], [5.52, 2.87, 32.52], [2.74, 0.07, 32.52], [1.09, 4.49, 32.23], [1.57, 1.7, 32.25], [5.57, 0.22, 30.47], [2.69, 3.02, 30.47], [5.21, 2.8, 30.46], [3.06, 0.03, 30.46], [1.61, 1.75, 28.58], [1.05, 4.55, 28.6], [2.76, 0.08, 28.42], [5.51, 2.88, 28.42], [3.84, 3.99, 28.19], [4.42, 1.2, 28.17], [5.52, 5.56, 26.3], [2.74, 2.76, 26.33], [0.12, 2.9, 26.34], [2.55, 0.09, 26.34]], "relaxed_positions_A": [[2.77, 2.82, 6.71], [0.0, 0.01, 6.99], [2.72, 0.03, 6.72], [5.54, 2.87, 6.72], [1.34, 4.23, 8.66], [2.79, 0.01, 8.62], [-0.01, 2.8, 8.62], [4.12, 4.24, 8.64], [1.35, 1.45, 8.64], [4.15, 1.43, 8.63], [5.57, 0.02, 10.67], [2.78, 2.81, 10.67], [5.51, 2.84, 10.65], [2.75, 0.06, 10.65], [4.13, 1.45, 12.6], [-0.01, 2.79, 12.6], [2.77, 5.59, 12.6], [1.33, 1.46, 12.6], [4.11, 4.25, 12.6], [1.32, 4.25, 12.61], [2.76, 2.82, 14.57], [5.58, 0.01, 14.57], [2.74, 0.05, 14.57], [5.53, 2.85, 14.57], [1.32, 4.25, 16.54], [2.77, 5.59, 16.55], [-0.01, 2.79, 16.55], [4.11, 4.25, 16.55], [1.33, 1.46, 16.55], [4.13, 1.45, 16.55], [5.57, 0.02, 18.52], [2.77, 2.8, 18.52], [5.52, 2.84, 18.52], [2.75, 0.06, 18.52], [4.13, 1.46, 20.46], [-0.02, 2.78, 20.49], [2.77, 5.57, 20.49], [1.32, 1.46, 20.5], [4.1, 4.25, 20.47], [1.32, 4.26, 20.51], [2.75, 2.81, 22.45], [5.53, 5.58, 22.45], [2.81, 0.06, 22.45], [5.48, 2.87, 22.45], [1.32, 4.27, 24.34], [2.72, 5.55, 24.43], [5.55, 2.75, 24.43], [4.11, 4.28, 24.5], [1.29, 1.43, 24.35], [4.13, 1.47, 24.51], [1.63, 1.74, 45.07], [1.02, 4.54, 45.13], [2.69, 0.05, 44.82], [5.57, 2.85, 44.82], [3.94, 4.08, 44.62], [4.31, 1.29, 44.62], [5.47, 5.52, 42.86], [2.78, 2.72, 42.85], [0.26, 2.92, 42.8], [2.42, 0.09, 42.79], [4.38, 1.22, 41.03], [3.88, 4.02, 41.0], [5.52, 2.87, 40.74], [2.75, 0.07, 40.74], [1.09, 4.49, 40.47], [1.57, 1.7, 40.49], [5.57, 0.23, 38.69], [2.69, 3.02, 38.69], [5.19, 2.79, 38.69], [3.09, 0.03, 38.69], [1.57, 1.7, 36.9], [1.09, 4.49, 36.92], [2.74, 0.07, 36.64], [5.53, 2.87, 36.64], [3.89, 4.03, 36.37], [4.36, 1.24, 36.35], [5.48, 5.51, 34.58], [2.77, 2.71, 34.58], [0.27, 2.94, 34.58], [2.4, 0.11, 34.58], [4.37, 1.24, 32.8], [3.89, 4.03, 32.78], [5.53, 2.87, 32.52], [2.74, 0.07, 32.52], [1.09, 4.49, 32.24], [1.57, 1.7, 32.26], [5.57, 0.22, 30.45], [2.7, 3.01, 30.46], [5.22, 2.81, 30.47], [3.06, 0.03, 30.47], [1.61, 1.74, 28.59], [1.06, 4.54, 28.61], [2.76, 0.08, 28.41], [5.51, 2.87, 28.41], [3.83, 3.98, 28.21], [4.43, 1.18, 28.19], [5.52, 5.57, 26.29], [2.74, 2.77, 26.31], [0.12, 2.9, 26.35], [2.55, 0.09, 26.35]], "largest_force_eV_per_A": 0.041}, "run_times": ["structure search with the learned potential PET-MAD and D3 (100 atoms): 372 s on 16 vCPUs (AMD EPYC).", "r²SCAN+rVV10 potentials and edges of a bulk crystal in our DFT code, 2 runs (10 to 20 atoms): 10 to 15 s each on 16 vCPUs (AMD EPYC).", "HSE06 band edges of a bulk crystal in our DFT code (10 atoms): 11 s on 16 vCPUs (AMD EPYC).", "HSE06 band edges of a bulk crystal in our DFT code (20 atoms): 12 s on 60 vCPUs (AMD EPYC).", "r²SCAN+rVV10 relaxation of a slab in our DFT code, 7 runs (50 to 100 atoms): 42 to 366 s each on 16 vCPUs (AMD EPYC, Intel Xeon).", "r²SCAN+rVV10 single point of a slab in our DFT code, 7 runs (50 to 100 atoms): 21 to 95 s each on 16 vCPUs (AMD EPYC)."]}